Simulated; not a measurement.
{"series": "Paramagnetic pairs with Hf on a site of Al in θ-Al₂O₃, at the charge -1", "what_changes": "its partner (a small v is a vacancy)", "about": "These values are gathered from the members' own records, and the series may have further members that aren't given here. A pair of members is compared in the methods that have both. The methods disagree on it if two put it in opposite orders, each by more than any stated margin, and it's otherwise too close to tell if one is within that margin. Signs are counted likewise. A percentage is null where the mean size is within the margin. Agreement between methods doesn't show that they're right.", "quantities": [{"quantity": "the principal hyperfine coupling of ²⁷Al, for the shell and along the axis where it's largest in HSE06, in MHz", "methods_and_checks": ["These are calculated by DFT in VASP, in HSE06, a dielectric-dependent PBE0, r²SCAN and PBEsol, all at HSE06's static structure, with no spin–orbit coupling. Even in the hybrids, a small isotropic part can be off by tens of per cent or more for that reason, as each record's tests on radicals show. Each cell has one k-point. For the same spin density a coupling goes as 1/S. Against measured couplings, HSE06's median error in size was 7% for nuclei other than transition-metal guests' own, which passed our check, and 39% for those, which missed it: d³ and d⁵ ions were too small, and the d⁷ and d⁸ ions of Co, Ni and Cu too large."], "members": [{"member": "F_O, S = 1/2", "note": "on site 1 of O's 3 kinds (3 Al at a mean 1.83 Å in the crystal) and site 2 of Al's 2 kinds (6 O at a mean 1.93 Å in the crystal)", "HSE06": 285.0, "DD-PBE0": 286.0, "r²SCAN": 306.0, "PBEsol": 275.0}, {"member": "H_i, S = 1/2", "note": "on site 2 of Al's 2 kinds (6 O at a mean 1.93 Å in the crystal)", "HSE06": 229.0, "DD-PBE0": 221.0, "r²SCAN": 240.0, "PBEsol": 248.0}, {"member": "Mg_Al, S = 1/2", "note": "on site 2 of Al's 2 kinds (6 O at a mean 1.93 Å in the crystal) and site 2 of Al's 2 kinds (6 O at a mean 1.93 Å in the crystal)", "HSE06": 71.6, "DD-PBE0": 67.4, "r²SCAN": 73.6, "PBEsol": 88.0}, {"member": "N_O, S = 1/2", "note": "on site 2 of Al's 2 kinds (6 O at a mean 1.93 Å in the crystal) and site 2 of O's 3 kinds (4 Al at a mean 1.93 Å in the crystal)", "HSE06": 65.3, "DD-PBE0": 61.5, "r²SCAN": 67.4, "PBEsol": 80.4}, {"member": "Si_Al, S = 1/2", "note": "on site 1 of Al's 2 kinds (4 O at a mean 1.77 Å in the crystal) and site 2 of Al's 2 kinds (6 O at a mean 1.93 Å in the crystal)", "HSE06": 87.8, "DD-PBE0": 85.1, "r²SCAN": 90.3, "PBEsol": 102.0}, {"member": "v_Al, S = 1/2", "note": "on site 1 of Al's 2 kinds (4 O at a mean 1.77 Å in the crystal) and site 2 of Al's 2 kinds (6 O at a mean 1.93 Å in the crystal)", "HSE06": -25.7, "DD-PBE0": -26.0, "r²SCAN": -25.9, "PBEsol": -23.8}], "agreement": {"margin": 1.0, "all methods": {"on_each_member's_sign": {"agree": 6, "disagree": 0}, "on_each_pair's_order": {"agree": 15, "disagree": 0}}, "DD-PBE0 against HSE06": {"on_each_member's_sign": {"agree": 6, "disagree": 0}, "on_each_pair's_order": {"agree": 15, "disagree": 0}, "mean_difference": -3.0, "mean_absolute_difference_as_percent_of_the_mean_size": 2.6, "mean_absolute_difference_in_changes_between_members_as_percent_of_their_mean_size": 2.8}, "r²SCAN against HSE06": {"on_each_member's_sign": {"agree": 6, "disagree": 0}, "on_each_pair's_order": {"agree": 15, "disagree": 0}, "mean_difference": 6.4, "mean_absolute_difference_as_percent_of_the_mean_size": 5.1, "mean_absolute_difference_in_changes_between_members_as_percent_of_their_mean_size": 6.5}, "PBEsol against HSE06": {"on_each_member's_sign": {"agree": 6, "disagree": 0}, "on_each_pair's_order": {"agree": 15, "disagree": 0}, "mean_difference": 9.43, "mean_absolute_difference_as_percent_of_the_mean_size": 10.0, "mean_absolute_difference_in_changes_between_members_as_percent_of_their_mean_size": 9.2}}}, {"quantity": "the principal hyperfine coupling of ¹⁷O, for the shell and along the axis where it's largest in HSE06, in MHz", "methods_and_checks": ["These are calculated by DFT in VASP, in HSE06, a dielectric-dependent PBE0, r²SCAN and PBEsol, all at HSE06's static structure, with no spin–orbit coupling. Even in the hybrids, a small isotropic part can be off by tens of per cent or more for that reason, as each record's tests on radicals show. Each cell has one k-point. For the same spin density a coupling goes as 1/S. Against measured couplings, HSE06's median error in size was 7% for nuclei other than transition-metal guests' own, which passed our check, and 39% for those, which missed it: d³ and d⁵ ions were too small, and the d⁷ and d⁸ ions of Co, Ni and Cu too large."], "members": [{"member": "F_O, S = 1/2", "note": "on site 1 of O's 3 kinds (3 Al at a mean 1.83 Å in the crystal) and site 2 of Al's 2 kinds (6 O at a mean 1.93 Å in the crystal)", "HSE06": -57.9, "DD-PBE0": -58.2, "r²SCAN": -62.4, "PBEsol": -57.4}, {"member": "H_i, S = 1/2", "note": "on site 2 of Al's 2 kinds (6 O at a mean 1.93 Å in the crystal)", "HSE06": -84.5, "DD-PBE0": -83.8, "r²SCAN": -88.8, "PBEsol": -87.1}, {"member": "Mg_Al, S = 1/2", "note": "on site 2 of Al's 2 kinds (6 O at a mean 1.93 Å in the crystal) and site 2 of Al's 2 kinds (6 O at a mean 1.93 Å in the crystal)", "HSE06": -119.0, "DD-PBE0": -118.0, "r²SCAN": -126.0, "PBEsol": -123.0}, {"member": "N_O, S = 1/2", "note": "on site 2 of Al's 2 kinds (6 O at a mean 1.93 Å in the crystal) and site 2 of O's 3 kinds (4 Al at a mean 1.93 Å in the crystal)", "HSE06": -126.0, "DD-PBE0": -126.0, "r²SCAN": -132.0, "PBEsol": -126.0}, {"member": "Si_Al, S = 1/2", "note": "on site 1 of Al's 2 kinds (4 O at a mean 1.77 Å in the crystal) and site 2 of Al's 2 kinds (6 O at a mean 1.93 Å in the crystal)", "HSE06": -127.0, "DD-PBE0": -128.0, "r²SCAN": -132.0, "PBEsol": -125.0}, {"member": "v_Al, S = 1/2", "note": "on site 1 of Al's 2 kinds (4 O at a mean 1.77 Å in the crystal) and site 2 of Al's 2 kinds (6 O at a mean 1.93 Å in the crystal)", "HSE06": -315.0, "DD-PBE0": -324.0, "r²SCAN": -360.0, "PBEsol": -243.0}], "agreement": {"margin": 1.0, "all methods": {"on_each_member's_sign": {"agree": 6, "disagree": 0}, "on_each_pair's_order": {"agree": 14, "disagree": 0, "too_close_to_tell": 1}}, "DD-PBE0 against HSE06": {"on_each_member's_sign": {"agree": 6, "disagree": 0}, "on_each_pair's_order": {"agree": 14, "disagree": 0, "too_close_to_tell": 1}, "mean_difference": -1.43, "mean_absolute_difference_as_percent_of_the_mean_size": 1.4, "mean_absolute_difference_in_changes_between_members_as_percent_of_their_mean_size": 3.9}, "r²SCAN against HSE06": {"on_each_member's_sign": {"agree": 6, "disagree": 0}, "on_each_pair's_order": {"agree": 14, "disagree": 0, "too_close_to_tell": 1}, "mean_difference": -12.0, "mean_absolute_difference_as_percent_of_the_mean_size": 8.7, "mean_absolute_difference_in_changes_between_members_as_percent_of_their_mean_size": 14.9}, "PBEsol against HSE06": {"on_each_member's_sign": {"agree": 6, "disagree": 0}, "on_each_pair's_order": {"agree": 14, "disagree": 0, "too_close_to_tell": 1}, "mean_difference": 11.3, "mean_absolute_difference_as_percent_of_the_mean_size": 9.8, "mean_absolute_difference_in_changes_between_members_as_percent_of_their_mean_size": 27.8}}}]}